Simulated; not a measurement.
{"property": "wetting of a surface by a metal: the energies of its first pseudomorphic layers", "metal": "W", "substrate": "Nb(100)", "series": ["Whole layers on Nb(100), by the metal", "Whole layers of W, by the substrate"], "slab": "The slab was cut from the bulk crystal, and its lowest 2 atoms are held. Its cell has 10 atoms.", "method": "Plane-wave PAW DFT, with a dipole correction, a 15×15 k-mesh and 0.15 eV of Gaussian smearing, from which the energies are extrapolated to none. r²SCAN+rVV10 (cutoff 450 eV) chose the structures. PBEsol (420 eV), rev-vdW-DF2 (420 eV) and RPBE (420 eV) relaxed those again wherever they give a value, with no wider search. Each of these has its own lattice constant. In the DFT code each final energy had a search for lower electronic states with collinear spins, which doesn't try every magnetic order. There is no spin–orbit, zero-point or thermal term, and no vibrations were calculated. The free atom is in each method's lowest state, which needn't be the real atom's.", "search": "Each layer has one atom in the face's smallest cell. It was relaxed from each deep hollow of the best stack so far. Each method then relaxed the best again from a shifted start with no symmetry, while the other places may be saddles. The buried layer began as the first, with its atom and the substrate's top one swapped. The face's smallest cell allows nothing with a longer period, such as a slightly denser or looser layer, a dislocation, a ripple, or an alloy or antiferromagnetic order within a layer, any of which could lie lower. The clean face is unreconstructed too, which favours wetting where the real one reconstructs.", "definitions": "A layer's energy is the best stack's with it less the best without it, for each atom, over the unstrained bulk metal. If the first is negative, a whole layer is lower than large islands on this bare surface, so the metal wets it in equilibrium. If it's positive, this pseudomorphic layer alone doesn't wet.", "known_errors": "This method missed our own mark against measurements. In r²SCAN+rVV10 the first layer's sign gave the observed growth in 29 of 35 pairs, and wrongly said 'wets' in 1 and 'does not wet' in 5, while guessing that metals alone are wetted gets 29. Most of the latter misses are cobalt's. Real growth needn't be in equilibrium, and no nitride or carbide was among those pairs. On twelve of their own faces, metals' layers, which should be zero, were within 0.04 eV of it (about 1% of their cohesive energies). The smallest cell can hold a layer that isn't stable. Growing a stack layer by layer can miss a lower one. ", "layers'_energies_over_the_bulk_metal_eV": {"layer 1": {"r²SCAN+rVV10": 0.99, "PBEsol": 0.88, "rev-vdW-DF2": 0.82, "RPBE": 0.84}, "layer 2": {"r²SCAN+rVV10": 0.14, "PBEsol": 0.09, "rev-vdW-DF2": 0.08, "RPBE": 0.11}, "layer 3": {"r²SCAN+rVV10": 0.23, "PBEsol": 0.19, "rev-vdW-DF2": 0.19, "RPBE": 0.2}}, "agreement_on_the_sign": {"layer 1": "all 4 methods agree", "layer 2": "all 4 methods agree", "layer 3": "all 4 methods agree"}, "first_layer's_change_of_the_surface_energy_J_per_m2": {"r²SCAN+rVV10": 1.47, "PBEsol": 1.32, "rev-vdW-DF2": 1.22, "RPBE": 1.22}, "first_layer's_binding_against_free_atoms_eV": {"r²SCAN+rVV10": 7.36, "PBEsol": 8.26, "rev-vdW-DF2": 7.91, "RPBE": 6.81}, "first_layer_buried_under_the_substrate's_top_layer_over_lying_on_it_eV": {"r²SCAN+rVV10": -0.96, "PBEsol": -0.87, "rev-vdW-DF2": -0.83, "RPBE": -0.82}, "free_atom's_unpaired_electrons": {"r²SCAN+rVV10": 6.0, "PBEsol": 6.0, "rev-vdW-DF2": 6.0, "RPBE": 6.0}, "bulk_metal_cohesive_energy_eV": {"r²SCAN+rVV10": 8.35, "PBEsol": 9.14, "rev-vdW-DF2": 8.73, "RPBE": 7.65}, "in_r²SCAN+rVV10": {"surface_cell_ang": [[3.294, 0.0], [0.0, 3.294]], "bulk_metal": "bcc, with a = 3.162 Å", "principal_strains_of_the_layers_percent": {"against its own bcc (100)": [4.2, 4.2]}, "clean_slab": {"work_function_eV": 3.65}, "with 1 layer": {"neighbours_beneath_from_the_first_layer_up": ["4 Nb at 2.66 Å and 1 Nb at 3.00 Å, and straight above Nb at a depth of 3.00 Å"], "bader_charges_from_the_first_layer_up_e": [-0.56], "Hirshfeld_moments_from_the_first_layer_up_muB": [0.68], "top_layer's_d_band_centre_within_-10_to_8_eV_of_the_Fermi_level_eV": 0.32, "work_function_eV": 3.98, "atoms_ang": ["Nb 0.000 0.000 2.000", "Nb 1.647 1.647 3.647", "Nb 0.001 0.001 5.243", "Nb 1.650 1.650 6.954", "Nb 0.006 0.006 8.571", "Nb 1.654 1.654 10.215", "Nb 0.009 0.009 11.899", "Nb 1.658 1.658 13.488", "Nb 0.013 0.013 15.145", "Nb 1.660 1.660 16.854", "W 3.307 3.307 18.146"]}, "with 2 layers": {"neighbours_beneath_from_the_first_layer_up": ["4 Nb at 2.87 Å and 1 Nb at 3.31 Å, and straight above Nb at a depth of 3.31 Å", "4 W at 2.65 Å and 1 Nb at 2.95 Å, and straight above Nb at a depth of 2.95 Å"], "bader_charges_from_the_first_layer_up_e": [-0.26, -0.18], "Hirshfeld_moments_from_the_first_layer_up_muB": [0.05, -0.6], "top_layer's_d_band_centre_within_-10_to_8_eV_of_the_Fermi_level_eV": 0.11, "work_function_eV": 4.13, "atoms_ang": ["Nb 0.000 0.000 2.000", "Nb 1.647 1.647 3.647", "Nb 0.000 0.000 5.245", "Nb 1.644 1.644 6.948", "Nb -0.006 -0.006 8.581", "Nb 1.641 1.641 10.221", "Nb -0.004 -0.004 11.877", "Nb 1.646 1.646 13.538", "Nb 0.001 0.001 15.143", "Nb 1.648 1.648 16.775", "W 3.295 3.295 18.453", "W 4.942 4.942 19.723"]}, "with 3 layers": {"neighbours_beneath_from_the_first_layer_up": ["4 Nb at 2.79 Å and 1 Nb at 3.18 Å, and straight above Nb at a depth of 3.18 Å", "4 W at 2.83 Å and 1 Nb at 3.14 Å, and straight above Nb at a depth of 3.14 Å", "4 W at 2.66 Å and 1 W at 2.89 Å, and straight above W at a depth of 2.89 Å"], "bader_charges_from_the_first_layer_up_e": [-0.33, 0.05, -0.17], "Hirshfeld_moments_from_the_first_layer_up_muB": [-0.07, 0.04, -0.65], "top_layer's_d_band_centre_within_-10_to_8_eV_of_the_Fermi_level_eV": 0.12, "work_function_eV": 4.07, "atoms_ang": ["Nb 0.000 0.000 2.000", "Nb 1.647 1.647 3.647", "Nb 0.000 0.000 5.245", "Nb 1.648 1.648 6.951", "Nb 0.003 0.003 8.573", "Nb 1.651 1.651 10.219", "Nb 0.005 0.005 11.882", "Nb 1.653 1.653 13.505", "Nb 0.006 0.006 15.152", "Nb 1.653 1.653 16.795", "W 3.300 3.300 18.329", "W 4.947 4.947 19.936", "W 6.594 6.594 21.215"]}, "with the buried layer": {"top_atoms_ang": ["Nb 1.647 1.647 13.478", "Nb -0.001 -0.001 15.164", "W 1.646 1.646 16.786", "Nb 3.292 3.292 18.182"]}}, "run_times": ["r²SCAN+rVV10 relaxation of a bulk metal in the DFT code, 2 runs (1 atoms): 9 to 10 s each on 8 vCPUs (AMD EPYC).", "r²SCAN+rVV10 relaxation of a clean slab (10 atoms): 132 s on 16 vCPUs (AMD EPYC).", "r²SCAN+rVV10 relaxation of whole layers, with the search for lower states, in the DFT code, 4 runs (11 to 13 atoms): 303 to 723 s each on 8 vCPUs (AMD EPYC).", "r²SCAN+rVV10 relaxation of whole layers from a shifted start, with no symmetry, in the DFT code, 8 runs (11 to 13 atoms): 146 to 637 s each on 8 vCPUs (AMD EPYC).", "PBEsol relaxation of a bulk metal in the DFT code, 2 runs (1 atoms): 8 s each on 8 vCPUs (AMD EPYC).", "PBEsol relaxation of a clean slab (10 atoms): 10 s on 16 vCPUs (AMD EPYC).", "PBEsol relaxation of whole layers, with the search for lower states, in the DFT code, 4 runs (11 to 13 atoms): 137 to 193 s each on 8 vCPUs (AMD EPYC).", "PBEsol relaxation of whole layers from a shifted start, with no symmetry, in the DFT code, 4 runs (11 to 13 atoms): 77 to 271 s each on 8 vCPUs (AMD EPYC).", "rev-vdW-DF2 relaxation of a bulk metal in the DFT code, 2 runs (1 atoms): 9 to 12 s each on 8 vCPUs (AMD EPYC).", "rev-vdW-DF2 relaxation of a clean slab (10 atoms): 12 s on 16 vCPUs (AMD EPYC).", "rev-vdW-DF2 relaxation of whole layers, with the search for lower states, in the DFT code, 4 runs (11 to 13 atoms): 116 to 206 s each on 8 vCPUs (AMD EPYC).", "rev-vdW-DF2 relaxation of whole layers from a shifted start, with no symmetry, in the DFT code, 4 runs (11 to 13 atoms): 78 to 222 s each on 8 vCPUs (AMD EPYC).", "RPBE relaxation of a bulk metal in the DFT code, 2 runs (1 atoms): 7 to 8 s each on 8 vCPUs (AMD EPYC).", "RPBE relaxation of a clean slab (10 atoms): 11 s on 16 vCPUs (AMD EPYC).", "RPBE relaxation of whole layers, with the search for lower states, in the DFT code, 4 runs (11 to 13 atoms): 114 to 251 s each on 8 vCPUs (AMD EPYC).", "RPBE relaxation of whole layers from a shifted start, with no symmetry, in the DFT code, 4 runs (11 to 13 atoms): 63 to 239 s each on 8 vCPUs (AMD EPYC).", "r²SCAN+rVV10 single point of a clean slab, with the search for lower states, in the DFT code (10 atoms): 108 s on 16 vCPUs (AMD EPYC).", "r²SCAN+rVV10 states of a free atom in the DFT code (1 atoms): 31 s on 8 vCPUs (AMD EPYC).", "PBEsol single point of a clean slab, with the search for lower states, in the DFT code (10 atoms): 41 s on 16 vCPUs (AMD EPYC).", "PBEsol states of a free atom in the DFT code (1 atoms): 13 s on 8 vCPUs (AMD EPYC).", "rev-vdW-DF2 single point of a clean slab, with the search for lower states, in the DFT code (10 atoms): 47 s on 16 vCPUs (AMD EPYC).", "rev-vdW-DF2 states of a free atom in the DFT code (1 atoms): 30 s on 8 vCPUs (AMD EPYC).", "RPBE single point of a clean slab, with the search for lower states, in the DFT code (10 atoms): 49 s on 16 vCPUs (AMD EPYC).", "RPBE states of a free atom in the DFT code (1 atoms): 13 s on 8 vCPUs (AMD EPYC)."]}